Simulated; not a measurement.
{"material": "R-3m CuAlO₂(01-12) on Pm-3m CsBr(110)", "family": "junctions of semiconductors and insulators", "design": {"substrate": "CsBr", "film": "CuAlO2", "fit": 1}, "method": "One abrupt interface between two stoichiometric slabs in vacuum, at 0 K, with the film strained to the substrate. Indices are on the axes of each space group's standard setting. Each crystal was relaxed beforehand in r²SCAN+rVV10 in VASP. The learned potential PET-MAD ranked its faces and endings, and with D3 chose the arrangement, and but for magnetic metals and some other magnets set the film's thinning and inner displacements and each slab's far face, which DFT holds as they are. r²SCAN+rVV10 in our DFT code (PAW, 480 eV, dipole correction) relaxed up to 6 Å on each side of the interface, and the same atoms of each slab alone, for up to three pairs of endings. The values are those of the pair with the highest work of separation less the cost of its two cuts, which is the potential's less what the bare slabs gain in DFT. Band edges are those of the unstrained bulk crystals in HSE06, plus any spin–orbit shift from r²SCAN in VASP, lined up by the atoms' potentials in each slab's middle, and followed to the interface along any field there.", "check_against_measurements": {"summary": "The valence offsets were compared with published measurements on 103 pairs, whatever face was measured, and the conduction offsets on 40, many of them derived from measured gaps. They were 0.91 and 0.93 eV off (root mean square). Half of the valence offsets were within 0.38 eV, but 19 missed by over 1 eV, and the worst by 3.9 eV. Sorted afterwards, those with a face that is said to be made neutral by a partly filled plane, or with a warning of a field, did no better than predicting no change, and those with a gap of over 6 eV were about 1.2 eV off. The work and the dipole are unchecked. About a fifth of the library was added after this comparison: most of its magnets, ordered alloys and semimetals, every crystal of over 24 atoms, and those with Pr, Nd or a noble gas.", "properties": {"valence offset": {"bar": "missed, with a mean error in a change of 0.92 eV, against a bar of 0.35 and 1.76 for predicting no change", "least_change_taken_as_resolved": "0.95 eV"}, "conduction offset": {"bar": "missed, with a mean error in a change of 0.70 eV, against a bar of 0.35 and 1.42 for predicting no change", "least_change_taken_as_resolved": "0.95 eV"}}}, "known_limit": "Our DFT code often warns that a k-mesh, which is shifted off Γ, lacks the crystal's symmetry. For 107 bulk crystals with that warning, the HSE06 gaps were within 0.1 eV of VASP's. Its effect on the slabs is untested.", "warnings": ["Nothing tests how far the two crystals would react in time, or whether this interface could be grown. Other faces, endings or oxygen contents can give very different values."], "substrate": {"formula": "CsBr", "space_group": "Pm-3m", "lattice_lengths_A": [4.271, 4.271, 4.271], "face": "(110)", "cells_in_the_ending": 1, "outer_planes_before_relaxing": "CsBr, CsBr at 3.0 Å", "on_the_relaxed_bare_face": "each element's outermost atom lies at a depth of 0.0 Å for Cs and 0.0 Å for Br", "hse06_gap_eV": 5.57, "r2scan_rvv10_gap_without_spin_orbit_coupling_eV": 5.26, "spin_orbit_coupling_included": true, "bare_ionisation_energy_eV": 6.08, "bare_electron_affinity_eV": 0.52}, "film": {"formula": "CuAlO2", "space_group": "R-3m", "lattice_lengths_A": [2.834, 2.834, 16.945], "face": "(01-12)", "cells_in_the_ending": 1, "outer_planes_before_relaxing": "O, CuAl at 0.5 Å, O at 1.0 Å, O at 2.4 Å", "on_the_relaxed_bare_face": "each element's outermost atom lies at a depth of 0.0 Å for O, 0.4 Å for Cu and 0.5 Å for Al", "note": "The lattice lengths are the unstrained crystal's, and the bare levels the strained film's.", "hse06_gap_eV": 3.5, "r2scan_rvv10_gap_without_spin_orbit_coupling_eV": 2.24, "spin_orbit_coupling_included": true, "bare_ionisation_energy_eV": 5.71, "bare_electron_affinity_eV": 2.22}, "fit": "3 cells of CuAlO₂(01-12) on 2 of CsBr(110), with [01-1-1] along [1-10], in 51.6 Å² and 120 atoms; the film is strained by +2.7% and +0.5% in the plane and −1.0% along its normal", "values": {"valence_offset_eV": 1.45, "conduction_offset_eV": -0.62, "work_of_separation_J_per_m2": 0.59, "shortest_distance_across_A": 2.84, "interface_dipole_eV": 1.08, "alignment": "straddling (type I), with the lower conduction edge in CuAlO₂ and the higher valence edge in CuAlO₂"}, "standard_errors": {}, "definitions": {"valence_offset_eV": "The film's valence edge less the substrate's.", "conduction_offset_eV": "The film's conduction edge less the substrate's.", "work_of_separation_J_per_m2": "The energy to part the interface into two relaxed slabs, with the film still strained.", "shortest_distance_across_A": "The shortest distance between an atom of the substrate and one of the film.", "interface_dipole_eV": "How far joining raises the film's levels against the substrate's, from where a common vacuum level puts them."}, "search": ["the learned potential PET-MAD, with D3's dispersion, relaxed 32 placings, and has a work of separation of 0.55 J/m² for this one", "CsBr ends, before relaxing and in one cell of its face, in CsBr, CsBr at 3.0 Å", "CuAlO₂ ends, before relaxing and in one cell of its face, in O, CuAl at 0.5 Å, O at 1.0 Å, O at 2.4 Å"], "other_endings": [], "bonding": "shortest distance across 2.84 Å (Al–Br, the film's atom first); contacts within 1.17 times their covalent radii and 0.7 Å of both atoms' shortest: O–Cs 7.8 per nm² at 2.95–3.51 Å, Cu–Cs 3.9 per nm² at 3.44 Å", "structure": {"cell_A": [[0.0, 6.04, 0.0], [-8.542, 0.0, 0.0], [0.0, 0.0, 48.0]], "symbols": "Cs Br Cs Br Cs Br Cs Br Cs Br Cs Br Cs Br Cs Br Cs Br Cs Br Cs Br Cs Br O Cu Al O O Cu Al O O Cu Al O O Cu Al O O Cu Al O O Cu Al O O Cu Al O O Cu Al O O Cu Al O O Cu Al O O Cu Al O O Cu Al O O Cu Al O O Cu Al O O Cu Al O O Cu Al O O Cu Al O O Cu Al O O Cu Al O O Cu Al O O Cu Al O O Cu Al O O Cu Al O O Cu Al O", "substrate_atoms": 24, "positions_from_the_learned_potential_A": [[-4.27, 3.02, 6.57], [-2.14, 6.04, 6.56], [-4.26, 0.01, 9.58], [-2.14, 3.02, 9.58], [-4.27, 3.02, 12.61], [-2.14, 0.0, 12.61], [-4.27, 0.0, 15.63], [-2.14, 3.02, 15.63], [-4.26, 3.05, 18.72], [-2.13, 0.02, 18.67], [-4.34, 0.03, 21.57], [-2.14, 3.05, 22.06], [-8.54, 3.02, 6.57], [-6.41, 6.04, 6.56], [-8.53, 0.01, 9.58], [-6.42, 3.02, 9.58], [0.0, 3.02, 12.61], [-6.41, 0.0, 12.61], [0.0, 0.0, 15.63], [-6.41, 3.02, 15.63], [-8.54, 3.04, 18.71], [-6.41, 0.01, 18.58], [-8.47, 0.03, 21.58], [-6.4, 2.99, 21.68], [-4.99, 3.51, 41.44], [-4.99, 1.69, 41.01], [-3.57, 4.52, 40.93], [-4.99, 5.85, 40.65], [-3.57, 4.34, 39.1], [-3.57, 2.51, 38.67], [-4.99, 5.55, 38.7], [-3.57, 0.69, 38.24], [-4.99, 5.14, 36.85], [-4.99, 3.31, 36.37], [-3.57, 0.29, 36.37], [-4.99, 1.47, 35.87], [-3.57, 5.85, 34.54], [-3.57, 4.01, 34.04], [-4.99, 0.99, 34.04], [-3.57, 2.17, 33.54], [-4.99, 0.52, 32.2], [-4.99, 4.72, 31.7], [-3.57, 1.7, 31.7], [-4.99, 2.88, 31.21], [-3.57, 1.22, 29.87], [-3.57, 5.42, 29.37], [-4.99, 2.4, 29.37], [-3.56, 3.59, 28.89], [-4.99, 2.0, 27.51], [-4.99, 0.18, 27.07], [-3.56, 3.19, 27.03], [-4.99, 4.39, 26.64], [-3.6, 2.83, 25.12], [-3.58, 0.96, 24.81], [-5.0, 4.16, 24.82], [-3.58, 5.19, 24.29], [-7.84, 3.51, 41.44], [-7.84, 1.69, 41.01], [-6.41, 4.52, 40.93], [-7.84, 5.85, 40.65], [-6.41, 4.34, 39.1], [-6.41, 2.51, 38.67], [-7.84, 5.55, 38.7], [-6.41, 0.69, 38.24], [-7.84, 5.14, 36.85], [-7.84, 3.31, 36.37], [-6.41, 0.29, 36.37], [-7.84, 1.47, 35.87], [-6.41, 5.85, 34.54], [-6.41, 4.01, 34.04], [-7.84, 0.99, 34.04], [-6.41, 2.17, 33.54], [-7.84, 0.52, 32.2], [-7.84, 4.72, 31.7], [-6.41, 1.7, 31.7], [-7.84, 2.88, 31.21], [-6.41, 1.22, 29.87], [-6.41, 5.42, 29.37], [-7.84, 2.4, 29.37], [-6.41, 3.59, 28.9], [-7.84, 2.0, 27.5], [-7.84, 0.18, 27.08], [-6.41, 3.19, 27.06], [-7.84, 4.39, 26.64], [-6.41, 2.86, 25.14], [-6.41, 0.99, 24.77], [-7.83, 4.15, 24.82], [-6.41, 5.21, 24.28], [-2.14, 3.51, 41.44], [-2.14, 1.69, 41.01], [-0.72, 4.52, 40.93], [-2.14, 5.85, 40.65], [-0.72, 4.34, 39.1], [-0.72, 2.51, 38.67], [-2.14, 5.55, 38.7], [-0.72, 0.69, 38.24], [-2.14, 5.14, 36.85], [-2.14, 3.31, 36.37], [-0.72, 0.29, 36.37], [-2.14, 1.47, 35.87], [-0.72, 5.85, 34.54], [-0.72, 4.01, 34.04], [-2.14, 0.99, 34.04], [-0.72, 2.17, 33.54], [-2.14, 0.52, 32.2], [-2.14, 4.72, 31.7], [-0.72, 1.7, 31.7], [-2.14, 2.88, 31.21], [-0.72, 1.22, 29.87], [-0.72, 5.42, 29.37], [-2.14, 2.4, 29.37], [-0.72, 3.59, 28.89], [-2.14, 1.99, 27.5], [-2.14, 0.16, 27.04], [-0.73, 3.19, 27.03], [-2.14, 4.37, 26.58], [-0.69, 2.83, 25.12], [-0.71, 0.96, 24.81], [-2.14, 4.09, 24.68], [-0.7, 5.19, 24.29]], "relaxed_positions_A": [[-4.27, 3.02, 6.57], [-2.14, 6.04, 6.56], [-4.26, 0.01, 9.58], [-2.14, 3.02, 9.58], [-4.27, 3.02, 12.61], [-2.14, 0.0, 12.61], [-4.27, 0.0, 15.63], [-2.14, 3.02, 15.63], [-4.26, 3.04, 18.7], [-2.13, 0.02, 18.67], [-4.34, 0.03, 21.58], [-2.14, 3.07, 22.04], [-8.54, 3.02, 6.57], [-6.41, 6.04, 6.56], [-8.53, 0.01, 9.58], [-6.42, 3.02, 9.58], [0.0, 3.02, 12.61], [-6.41, 0.0, 12.61], [0.0, 0.0, 15.63], [-6.41, 3.02, 15.63], [-8.54, 3.04, 18.7], [-6.4, 0.01, 18.58], [-8.47, 0.04, 21.59], [-6.4, 3.01, 21.68], [-4.99, 3.52, 41.42], [-4.99, 1.69, 40.99], [-3.57, 4.53, 40.92], [-4.99, 5.86, 40.63], [-3.57, 4.35, 39.08], [-3.57, 2.51, 38.66], [-4.99, 5.55, 38.69], [-3.57, 0.69, 38.23], [-4.99, 5.15, 36.83], [-4.99, 3.32, 36.36], [-3.57, 0.3, 36.36], [-4.99, 1.48, 35.86], [-3.57, 5.86, 34.52], [-3.57, 4.02, 34.02], [-4.99, 1.0, 34.02], [-3.57, 2.18, 33.52], [-4.99, 0.52, 32.19], [-4.99, 4.72, 31.69], [-3.57, 1.7, 31.69], [-4.99, 2.88, 31.19], [-3.57, 1.22, 29.85], [-3.57, 5.42, 29.36], [-4.99, 2.4, 29.35], [-3.56, 3.59, 28.87], [-4.99, 2.0, 27.5], [-4.99, 0.18, 27.07], [-3.56, 3.19, 27.02], [-4.99, 4.39, 26.63], [-3.59, 2.82, 25.12], [-3.57, 0.95, 24.81], [-5.0, 4.15, 24.81], [-3.58, 5.18, 24.29], [-7.84, 3.52, 41.42], [-7.84, 1.69, 40.99], [-6.41, 4.53, 40.92], [-7.84, 5.86, 40.63], [-6.41, 4.35, 39.08], [-6.41, 2.51, 38.66], [-7.84, 5.55, 38.69], [-6.41, 0.69, 38.23], [-7.84, 5.15, 36.83], [-7.84, 3.32, 36.36], [-6.41, 0.3, 36.36], [-7.84, 1.48, 35.86], [-6.41, 5.86, 34.52], [-6.41, 4.02, 34.02], [-7.84, 1.0, 34.02], [-6.41, 2.18, 33.52], [-7.84, 0.52, 32.19], [-7.84, 4.72, 31.69], [-6.41, 1.7, 31.69], [-7.84, 2.88, 31.19], [-6.41, 1.22, 29.85], [-6.41, 5.42, 29.36], [-7.84, 2.4, 29.35], [-6.41, 3.59, 28.89], [-7.84, 2.0, 27.5], [-7.84, 0.18, 27.07], [-6.41, 3.19, 27.04], [-7.84, 4.39, 26.63], [-6.41, 2.85, 25.13], [-6.41, 0.98, 24.77], [-7.83, 4.15, 24.81], [-6.41, 5.2, 24.28], [-2.14, 3.52, 41.42], [-2.14, 1.69, 40.99], [-0.72, 4.53, 40.92], [-2.14, 5.86, 40.63], [-0.72, 4.35, 39.08], [-0.72, 2.51, 38.66], [-2.14, 5.55, 38.69], [-0.72, 0.69, 38.23], [-2.14, 5.15, 36.83], [-2.14, 3.32, 36.36], [-0.72, 0.3, 36.36], [-2.14, 1.48, 35.86], [-0.72, 5.86, 34.52], [-0.72, 4.02, 34.02], [-2.14, 1.0, 34.02], [-0.72, 2.18, 33.52], [-2.14, 0.52, 32.19], [-2.14, 4.72, 31.69], [-0.72, 1.7, 31.69], [-2.14, 2.88, 31.19], [-0.72, 1.22, 29.85], [-0.72, 5.42, 29.36], [-2.14, 2.4, 29.35], [-0.72, 3.59, 28.88], [-2.14, 1.99, 27.49], [-2.14, 0.16, 27.04], [-0.73, 3.19, 27.02], [-2.14, 4.37, 26.57], [-0.7, 2.82, 25.12], [-0.71, 0.95, 24.81], [-2.14, 4.08, 24.69], [-0.7, 5.18, 24.29]], "largest_force_eV_per_A": 0.015}, "run_times": ["structure search with the learned potential PET-MAD and D3 (120 atoms): 229 s on 16 vCPUs (AMD EPYC).", "r²SCAN+rVV10 potentials and edges of a bulk crystal in our DFT code, 2 runs (2 to 4 atoms): 4 to 5 s each on 16 vCPUs (AMD EPYC, Intel Xeon).", "HSE06 band edges of a bulk crystal in our DFT code, 2 runs (2 to 4 atoms): 6 s each on 16 vCPUs (AMD EPYC).", "r²SCAN+rVV10 relaxation of a slab in our DFT code, 3 runs (24 to 120 atoms): 27 to 232 s each on 16 vCPUs (Intel Xeon).", "r²SCAN+rVV10 single point of a slab in our DFT code, 3 runs (24 to 120 atoms): 26 to 265 s each on 16 vCPUs (Intel Xeon)."]}